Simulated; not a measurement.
{"material": "P-3m1 BaMg₂Bi₂(0001) on R-3 ScCl₃(0001)", "family": "junctions of semiconductors and insulators", "design": {"substrate": "ScCl3", "film": "BaMg2Bi2", "fit": 1}, "method": "One abrupt interface between two stoichiometric slabs in vacuum, at 0 K, with the film strained to the substrate. Indices are on the axes of each space group's standard setting. Each crystal was relaxed beforehand in r²SCAN+rVV10 in VASP. The learned potential PET-MAD ranked its faces and endings, and with D3 chose the arrangement, and but for magnetic metals and some other magnets set the film's thinning and inner displacements and each slab's far face, which DFT holds as they are. r²SCAN+rVV10 in our DFT code (PAW, 480 eV, dipole correction) relaxed up to 6 Å on each side of the interface, and the same atoms of each slab alone, for up to three pairs of endings. The values are those of the pair with the highest work of separation less the cost of its two cuts, which is the potential's less what the bare slabs gain in DFT. Band edges are those of the unstrained bulk crystals in HSE06, plus any spin–orbit shift, lined up by the atoms' potentials in each slab's middle, and followed to the interface along any field there. The spin–orbit shifts of BaMg₂Bi₂ are HSE06's own, on that build. They're how far the whole zone's edges move, against the mean potential, when the coupling is turned on.", "check_against_measurements": {"summary": "The valence offsets were compared with published measurements on 103 pairs, whatever face was measured, and the conduction offsets on 40, many of them derived from measured gaps. They were 0.91 and 0.93 eV off (root mean square). Half of the valence offsets were within 0.38 eV, but 19 missed by over 1 eV, and the worst by 3.9 eV. Sorted afterwards, those with a face that is said to be made neutral by a partly filled plane, or with a warning of a field, did no better than predicting no change, and those with a gap of over 6 eV were about 1.2 eV off. The work and the dipole are unchecked. About a fifth of the library was added after this comparison: most of its magnets, ordered alloys and semimetals, every crystal of over 24 atoms, and those with Pr, Nd or a noble gas.", "properties": {"valence offset": {"bar": "missed, with a mean error in a change of 0.92 eV, against a bar of 0.35 and 1.76 for predicting no change", "least_change_taken_as_resolved": "0.95 eV"}, "conduction offset": {"bar": "missed, with a mean error in a change of 0.70 eV, against a bar of 0.35 and 1.42 for predicting no change", "least_change_taken_as_resolved": "0.95 eV"}}}, "known_limit": "Our DFT code often warns that a k-mesh, which is shifted off Γ, lacks the crystal's symmetry. For 107 bulk crystals with that warning, the HSE06 gaps were within 0.1 eV of VASP's. Its effect on the slabs is untested.", "warnings": ["Nothing tests how far the two crystals would react in time, or whether this interface could be grown. Other faces, endings or oxygen contents can give very different values."], "caution": "Some of these results are doubtful; see the notes after them.", "substrate": {"formula": "ScCl3", "space_group": "R-3", "lattice_lengths_A": [6.348, 6.348, 17.608], "face": "(0001)", "cells_in_the_ending": 1, "outer_planes_before_relaxing": "Cl₃, Sc₂ at 1.4 Å, Cl₃ at 2.8 Å", "on_the_relaxed_bare_face": "each element's outermost atom lies at a depth of 0.0 Å for Cl and 1.4 Å for Sc", "hse06_gap_eV": 5.15, "r2scan_rvv10_gap_without_spin_orbit_coupling_eV": 4.08, "spin_orbit_coupling_included": false, "bare_ionisation_energy_eV": 8.85, "bare_electron_affinity_eV": 3.71}, "film": {"formula": "BaMg2Bi2", "space_group": "P-3m1", "lattice_lengths_A": [4.86, 4.86, 8.248], "face": "(0001)", "cells_in_the_ending": 1, "outer_planes_before_relaxing": "Mg, Bi at 0.9 Å", "on_the_relaxed_bare_face": "each element's outermost atom lies at a depth of 0.0 Å for Mg, 0.6 Å for Bi and 2.9 Å for Ba", "note": "The lattice lengths are the unstrained crystal's, and the bare levels the strained film's.", "hse06_gap_eV": 0.49, "r2scan_rvv10_gap_without_spin_orbit_coupling_eV": 1.05, "spin_orbit_coupling_included": true, "bare_ionisation_energy_eV": 3.39, "bare_electron_affinity_eV": 2.91}, "fit": "7 cells of BaMg₂Bi₂(0001) on 4 of ScCl₃(0001), with [5-4-10] along [1-210], in 139.6 Å² and 233 atoms; the film is strained by −1.3% and −1.3% in the plane and +0.9% along its normal", "values": {"valence_offset_eV": 5.07, "conduction_offset_eV": 0.41, "work_of_separation_J_per_m2": 0.23, "shortest_distance_across_A": 2.76, "interface_dipole_eV": -0.39, "alignment": "staggered (type II), with the lower conduction edge in ScCl₃ and the higher valence edge in BaMg₂Bi₂"}, "standard_errors": {"valence_offset_eV": 0.2, "conduction_offset_eV": 0.2, "interface_dipole_eV": 0.2}, "definitions": {"valence_offset_eV": "The film's valence edge less the substrate's.", "conduction_offset_eV": "The film's conduction edge less the substrate's.", "work_of_separation_J_per_m2": "The energy to part the interface into two relaxed slabs, with the film still strained.", "shortest_distance_across_A": "The shortest distance between an atom of the substrate and one of the film.", "interface_dipole_eV": "How far joining raises the film's levels against the substrate's, from where a common vacuum level puts them.", "standard_errors": "Rough allowances for tied endings, a field in a slab, charge in r²SCAN's bands or a semimetal's gap on the k-mesh. They aren't statistical, and leave out the method's own error."}, "search": ["the learned potential PET-MAD, with D3's dispersion, relaxed 32 placings, and has a work of separation of 0.38 J/m² for this one", "ScCl₃ ends, before relaxing and in one cell of its face, in Cl₃, Sc₂ at 1.4 Å, Cl₃ at 2.8 Å", "BaMg₂Bi₂ ends, before relaxing and in one cell of its face, in Mg, Bi at 0.9 Å"], "other_endings": [], "bonding": "shortest distance across 2.76 Å (Mg–Cl, the film's atom first); contacts within 1.17 times their covalent radii and 0.7 Å of both atoms' shortest: Mg–Cl 2.1 per nm² at 2.76–2.83 Å", "structure": {"cell_A": [[12.696, 0.0, 0.0], [-6.348, 10.995, 0.0], [0.0, 0.0, 60.48]], "symbols": "Cl Cl Cl Sc Sc Cl Cl Cl Cl Cl Cl Sc Sc Cl Cl Cl Cl Cl Cl Sc Sc Cl Cl Cl Cl Cl Cl Sc Sc Cl Cl Cl Cl Cl Cl Sc Sc Cl Cl Cl Cl Cl Cl Sc Sc Cl Cl Cl Cl Cl Cl Sc Sc Cl Cl Cl Cl Cl Cl Sc Sc Cl Cl Cl Cl Cl Cl Sc Sc Cl Cl Cl Cl Cl Cl Sc Sc Cl Cl Cl Cl Cl Cl Sc Sc Cl Cl Cl Cl Cl Cl Sc Sc Cl Cl Cl Cl Cl Cl Sc Sc Cl Cl Cl Cl Cl Cl Sc Sc Cl Cl Cl Cl Cl Cl Sc Sc Cl Cl Cl Cl Cl Cl Sc Sc Cl Cl Cl Mg Bi Ba Bi Mg Mg Bi Ba Bi Mg Mg Bi Ba Bi Mg Mg Bi Ba Bi Mg Mg Bi Ba Bi Mg Mg Bi Ba Bi Mg Mg Bi Ba Bi Mg Mg Bi Ba Bi Mg Mg Bi Ba Bi Mg Mg Bi Ba Bi Mg Mg Bi Ba Bi Mg Mg Bi Ba Bi Mg Mg Bi Ba Bi Mg Mg Bi Ba Bi Mg Mg Bi Ba Bi Mg Mg Bi Ba Bi Mg Mg Bi Ba Bi Mg Mg Bi Ba Bi Mg Mg Bi Ba Bi Mg Mg Bi Ba Bi Mg Mg Bi Ba Bi Mg", "substrate_atoms": 128, "positions_from_the_learned_potential_A": [[4.08, 3.67, 7.27], [4.31, 0.13, 7.27], [1.13, 1.7, 7.27], [3.17, 1.83, 8.69], [12.69, 0.0, 8.68], [2.26, 3.66, 10.1], [5.21, 1.71, 10.1], [2.04, 0.13, 10.1], [0.92, 1.83, 13.17], [-2.05, 3.78, 13.17], [1.13, 5.38, 13.17], [-3.17, 5.5, 14.58], [-0.0, 3.67, 14.58], [-0.92, 1.83, 15.99], [-1.13, 5.38, 15.99], [2.05, 3.79, 15.99], [4.09, 0.0, 19.04], [1.13, 1.95, 19.04], [4.3, 3.54, 19.04], [-0.0, 3.67, 20.45], [3.17, 1.83, 20.45], [-0.92, 5.5, 21.86], [2.05, 3.55, 21.86], [-1.13, 1.95, 21.86], [4.17, 3.7, 24.9], [4.25, 0.06, 24.89], [1.07, 1.81, 24.89], [3.16, 1.86, 26.22], [-0.03, 0.12, 26.29], [2.3, 3.66, 27.73], [5.17, 1.72, 27.7], [2.03, 0.21, 27.72], [0.91, 9.16, 7.27], [1.13, 5.63, 7.27], [-2.04, 7.2, 7.27], [-0.0, 7.33, 8.69], [9.52, 5.5, 8.68], [-0.92, 9.16, 10.1], [2.04, 7.21, 10.1], [-1.13, 5.63, 10.1], [-2.25, 7.33, 13.17], [-5.22, 9.28, 13.17], [-2.05, 10.88, 13.17], [-6.35, 11.0, 14.58], [-3.17, 9.16, 14.58], [-4.09, 7.33, 15.99], [-4.3, 10.88, 15.99], [-1.13, 9.28, 15.99], [0.92, 5.5, 19.04], [-2.05, 7.45, 19.04], [1.13, 9.04, 19.04], [-3.17, 9.16, 20.45], [-0.0, 7.33, 20.45], [-4.09, 10.99, 21.86], [-1.13, 9.04, 21.86], [-4.3, 7.45, 21.86], [1.0, 9.16, 25.0], [1.23, 5.63, 24.92], [-1.98, 7.24, 24.81], [0.0, 7.29, 26.27], [-3.17, 5.52, 26.12], [-0.93, 9.09, 27.75], [2.04, 7.13, 27.87], [-1.15, 5.53, 27.59], [10.43, 3.67, 7.27], [10.66, 0.13, 7.27], [7.48, 1.7, 7.27], [9.52, 1.83, 8.69], [6.34, 0.0, 8.68], [8.6, 3.66, 10.1], [11.56, 1.71, 10.1], [8.39, 0.13, 10.1], [7.27, 1.83, 13.17], [4.3, 3.78, 13.17], [7.47, 5.38, 13.17], [3.17, 5.5, 14.58], [6.35, 3.67, 14.58], [5.43, 1.83, 15.99], [5.22, 5.38, 15.99], [8.4, 3.79, 15.99], [10.44, 0.0, 19.04], [7.48, 1.95, 19.04], [10.65, 3.54, 19.04], [6.35, 3.67, 20.45], [9.52, 1.83, 20.45], [5.43, 5.5, 21.86], [8.39, 3.55, 21.86], [5.22, 1.95, 21.86], [10.41, 3.63, 24.79], [10.58, 0.08, 24.97], [7.4, 1.66, 24.88], [9.45, 1.89, 26.23], [-0.08, 10.98, 26.29], [8.52, 3.76, 27.56], [11.46, 1.8, 27.72], [8.27, 0.23, 27.85], [7.25, 9.16, 7.27], [7.48, 5.63, 7.27], [4.31, 7.2, 7.27], [6.34, 7.33, 8.69], [3.17, 5.5, 8.68], [5.43, 9.16, 10.1], [8.39, 7.21, 10.1], [5.22, 5.63, 10.1], [4.09, 7.33, 13.17], [1.13, 9.28, 13.17], [4.3, 10.88, 13.17], [-0.0, 11.0, 14.58], [3.17, 9.16, 14.58], [2.25, 7.33, 15.99], [2.05, 10.88, 15.99], [5.22, 9.28, 15.99], [7.27, 5.5, 19.04], [4.3, 7.45, 19.04], [7.47, 9.04, 19.04], [3.17, 9.16, 20.45], [6.35, 7.33, 20.45], [2.25, 10.99, 21.86], [5.22, 9.04, 21.86], [2.05, 7.45, 21.86], [7.25, 9.28, 24.92], [7.43, 5.71, 24.82], [4.29, 7.32, 25.01], [6.41, 7.41, 26.28], [3.26, 5.49, 26.32], [5.51, 9.26, 27.85], [8.5, 7.24, 27.62], [5.33, 5.69, 27.76], [8.49, 3.08, 53.21], [6.68, 5.18, 52.62], [-3.29, 5.7, 50.3], [8.49, 3.09, 48.08], [6.68, 5.18, 47.13], [8.49, 3.09, 45.12], [6.68, 5.18, 44.17], [9.4, 5.7, 41.96], [8.49, 3.09, 39.75], [6.68, 5.18, 38.8], [8.49, 3.09, 36.79], [6.68, 5.18, 35.84], [9.4, 5.7, 33.59], [8.48, 3.07, 31.39], [6.64, 5.18, 30.7], [3.05, 9.37, 53.21], [7.58, 0.47, 52.62], [10.31, 0.99, 50.3], [3.05, 9.37, 48.08], [7.58, 0.47, 47.13], [3.05, 9.37, 45.12], [7.59, 0.47, 44.17], [10.31, 0.99, 41.96], [3.05, 9.37, 39.75], [7.58, 0.47, 38.8], [3.05, 9.37, 36.79], [7.59, 0.47, 35.84], [10.3, 0.97, 33.57], [3.05, 9.36, 31.42], [7.63, 0.44, 30.55], [-1.48, 10.94, 53.21], [3.05, 2.04, 52.62], [5.78, 2.56, 50.3], [-1.48, 10.94, 48.08], [3.05, 2.04, 47.13], [-1.48, 10.94, 45.12], [3.05, 2.04, 44.17], [5.77, 2.56, 41.96], [-1.48, 10.94, 39.75], [3.05, 2.04, 38.8], [-1.48, 10.94, 36.79], [3.05, 2.04, 35.84], [5.77, 2.56, 33.58], [-1.46, 10.95, 31.39], [3.04, 2.04, 30.71], [3.96, 4.65, 53.21], [2.14, 6.75, 52.62], [4.87, 7.27, 50.3], [3.96, 4.66, 48.08], [2.14, 6.75, 47.13], [3.96, 4.66, 45.12], [2.14, 6.75, 44.17], [4.86, 7.27, 41.96], [3.96, 4.66, 39.75], [2.14, 6.75, 38.8], [3.96, 4.66, 36.79], [2.14, 6.75, 35.84], [4.85, 7.28, 33.59], [3.93, 4.67, 31.43], [2.13, 6.77, 30.57], [-0.58, 6.22, 53.21], [-2.39, 8.32, 52.62], [0.33, 8.85, 50.3], [-0.58, 6.23, 48.08], [-2.39, 8.32, 47.13], [-0.58, 6.23, 45.12], [-2.39, 8.32, 44.17], [0.33, 8.85, 41.96], [-0.58, 6.23, 39.75], [-2.39, 8.32, 38.8], [-0.58, 6.23, 36.79], [-2.39, 8.32, 35.84], [0.34, 8.85, 33.57], [-0.58, 6.23, 31.41], [-2.39, 8.34, 30.7], [7.58, 7.79, 53.21], [5.77, 9.89, 52.62], [-4.2, 10.42, 50.3], [7.58, 7.8, 48.08], [5.77, 9.89, 47.13], [7.58, 7.8, 45.12], [5.77, 9.89, 44.17], [-4.2, 10.42, 41.96], [7.58, 7.8, 39.75], [5.77, 9.89, 38.8], [7.58, 7.8, 36.79], [5.77, 9.89, 35.84], [-4.2, 10.41, 33.58], [7.58, 7.79, 31.42], [5.75, 9.83, 30.57], [0.33, 1.51, 53.21], [-1.48, 3.61, 52.62], [1.24, 4.13, 50.3], [0.33, 1.52, 48.08], [-1.48, 3.61, 47.13], [0.33, 1.52, 45.12], [-1.48, 3.61, 44.17], [1.24, 4.13, 41.96], [0.33, 1.52, 39.75], [-1.48, 3.61, 38.8], [0.33, 1.52, 36.79], [-1.48, 3.61, 35.84], [1.23, 4.13, 33.59], [0.32, 1.48, 31.39], [-1.48, 3.6, 30.73]], "relaxed_positions_A": [[4.08, 3.67, 7.27], [4.31, 0.13, 7.27], [1.13, 1.7, 7.27], [3.17, 1.83, 8.69], [12.69, 0.0, 8.68], [2.26, 3.66, 10.1], [5.21, 1.71, 10.1], [2.04, 0.13, 10.1], [0.92, 1.83, 13.17], [-2.05, 3.78, 13.17], [1.13, 5.38, 13.17], [-3.17, 5.5, 14.58], [0.0, 3.67, 14.58], [-0.92, 1.83, 15.99], [-1.13, 5.38, 15.99], [2.05, 3.79, 15.99], [4.09, 0.0, 19.04], [1.13, 1.95, 19.04], [4.3, 3.54, 19.04], [0.0, 3.67, 20.45], [3.17, 1.83, 20.45], [-0.92, 5.5, 21.86], [2.05, 3.55, 21.86], [-1.13, 1.95, 21.86], [4.15, 3.7, 24.9], [4.26, 0.08, 24.89], [1.08, 1.79, 24.89], [3.16, 1.85, 26.25], [-0.02, 0.1, 26.31], [2.28, 3.66, 27.74], [5.19, 1.73, 27.7], [2.03, 0.19, 27.73], [0.91, 9.16, 7.27], [1.13, 5.63, 7.27], [-2.04, 7.2, 7.27], [-0.0, 7.33, 8.69], [9.52, 5.5, 8.68], [-0.92, 9.16, 10.1], [2.04, 7.21, 10.1], [-1.13, 5.63, 10.1], [-2.25, 7.33, 13.17], [-5.22, 9.28, 13.17], [-2.05, 10.88, 13.17], [-6.35, 11.0, 14.58], [-3.17, 9.16, 14.58], [-4.09, 7.33, 15.99], [-4.3, 10.88, 15.99], [-1.13, 9.28, 15.99], [0.92, 5.5, 19.04], [-2.05, 7.45, 19.04], [1.13, 9.04, 19.04], [-3.17, 9.16, 20.45], [0.0, 7.33, 20.45], [-4.09, 10.99, 21.86], [-1.13, 9.04, 21.86], [-4.3, 7.45, 21.86], [0.99, 9.16, 24.98], [1.21, 5.63, 24.91], [-1.98, 7.23, 24.81], [0.0, 7.29, 26.29], [-3.18, 5.52, 26.16], [-0.93, 9.1, 27.74], [2.04, 7.14, 27.85], [-1.14, 5.53, 27.6], [10.43, 3.67, 7.27], [10.66, 0.13, 7.27], [7.48, 1.7, 7.27], [9.52, 1.83, 8.69], [6.34, 0.0, 8.68], [8.6, 3.66, 10.1], [11.56, 1.71, 10.1], [8.39, 0.13, 10.1], [7.27, 1.83, 13.17], [4.3, 3.78, 13.17], [7.47, 5.38, 13.17], [3.17, 5.5, 14.58], [6.35, 3.67, 14.58], [5.43, 1.83, 15.99], [5.22, 5.38, 15.99], [8.4, 3.79, 15.99], [10.44, 0.0, 19.04], [7.48, 1.95, 19.04], [10.65, 3.54, 19.04], [6.35, 3.67, 20.45], [9.52, 1.83, 20.45], [5.43, 5.5, 21.86], [8.39, 3.55, 21.86], [5.22, 1.95, 21.86], [10.4, 3.64, 24.79], [10.59, 0.08, 24.96], [7.41, 1.66, 24.87], [9.45, 1.87, 26.26], [-0.07, 10.97, 26.31], [8.52, 3.74, 27.58], [11.48, 1.79, 27.71], [8.29, 0.22, 27.83], [7.25, 9.16, 7.27], [7.48, 5.63, 7.27], [4.31, 7.2, 7.27], [6.34, 7.33, 8.69], [3.17, 5.5, 8.68], [5.43, 9.16, 10.1], [8.39, 7.21, 10.1], [5.22, 5.63, 10.1], [4.09, 7.33, 13.17], [1.13, 9.28, 13.17], [4.3, 10.88, 13.17], [0.0, 11.0, 14.58], [3.17, 9.16, 14.58], [2.25, 7.33, 15.99], [2.05, 10.88, 15.99], [5.22, 9.28, 15.99], [7.27, 5.5, 19.04], [4.3, 7.45, 19.04], [7.47, 9.04, 19.04], [3.17, 9.16, 20.45], [6.35, 7.33, 20.45], [2.25, 10.99, 21.86], [5.22, 9.04, 21.86], [2.05, 7.45, 21.86], [7.24, 9.26, 24.9], [7.44, 5.71, 24.81], [4.28, 7.31, 25.0], [6.4, 7.4, 26.3], [3.25, 5.49, 26.34], [5.5, 9.25, 27.84], [8.49, 7.26, 27.62], [5.31, 5.67, 27.75], [8.49, 3.07, 53.25], [6.67, 5.17, 52.66], [-3.3, 5.69, 50.34], [8.49, 3.08, 48.12], [6.67, 5.17, 47.17], [8.49, 3.08, 45.16], [6.67, 5.17, 44.21], [9.4, 5.69, 42.0], [8.49, 3.08, 39.79], [6.67, 5.17, 38.84], [8.49, 3.08, 36.84], [6.67, 5.17, 35.89], [9.39, 5.69, 33.66], [8.48, 3.07, 31.38], [6.65, 5.17, 30.7], [3.05, 9.36, 53.25], [7.58, 0.46, 52.66], [10.31, 0.98, 50.34], [3.05, 9.36, 48.12], [7.58, 0.46, 47.17], [3.05, 9.36, 45.16], [7.58, 0.46, 44.21], [10.3, 0.98, 42.0], [3.05, 9.36, 39.79], [7.58, 0.46, 38.84], [3.05, 9.36, 36.84], [7.58, 0.46, 35.89], [10.3, 0.97, 33.64], [3.05, 9.35, 31.4], [7.62, 0.45, 30.58], [-1.49, 10.93, 53.25], [3.05, 2.03, 52.66], [5.77, 2.55, 50.34], [-1.49, 10.93, 48.12], [3.05, 2.03, 47.17], [-1.49, 10.93, 45.16], [3.05, 2.03, 44.21], [5.77, 2.55, 42.0], [-1.49, 10.93, 39.79], [3.05, 2.03, 38.84], [-1.49, 10.93, 36.84], [3.05, 2.03, 35.89], [5.77, 2.55, 33.65], [-1.46, 10.94, 31.37], [3.04, 2.04, 30.71], [3.95, 4.64, 53.25], [2.14, 6.74, 52.66], [4.86, 7.27, 50.34], [3.95, 4.65, 48.12], [2.14, 6.74, 47.17], [3.95, 4.65, 45.16], [2.14, 6.74, 44.21], [4.86, 7.27, 42.0], [3.95, 4.65, 39.79], [2.14, 6.74, 38.84], [3.95, 4.65, 36.84], [2.14, 6.74, 35.89], [4.85, 7.27, 33.65], [3.93, 4.66, 31.41], [2.13, 6.76, 30.58], [-0.58, 6.21, 53.25], [-2.39, 8.31, 52.66], [0.33, 8.84, 50.34], [-0.58, 6.22, 48.12], [-2.4, 8.31, 47.17], [-0.58, 6.22, 45.16], [-2.39, 8.31, 44.21], [0.33, 8.84, 42.0], [-0.58, 6.22, 39.79], [-2.4, 8.31, 38.84], [-0.58, 6.22, 36.84], [-2.39, 8.31, 35.89], [0.34, 8.84, 33.64], [-0.58, 6.23, 31.39], [-2.39, 8.33, 30.7], [7.58, 7.78, 53.25], [5.77, 9.88, 52.66], [-4.2, 10.41, 50.34], [7.58, 7.79, 48.12], [5.77, 9.88, 47.17], [7.58, 7.79, 45.16], [5.77, 9.88, 44.21], [-4.21, 10.41, 42.0], [7.58, 7.79, 39.79], [5.77, 9.88, 38.84], [7.58, 7.79, 36.84], [5.77, 9.88, 35.89], [-4.2, 10.41, 33.65], [7.58, 7.79, 31.4], [5.76, 9.84, 30.58], [0.33, 1.5, 53.25], [-1.49, 3.6, 52.66], [1.24, 4.12, 50.34], [0.33, 1.51, 48.12], [-1.49, 3.6, 47.17], [0.33, 1.51, 45.16], [-1.49, 3.6, 44.21], [1.23, 4.12, 42.0], [0.33, 1.51, 39.79], [-1.49, 3.6, 38.84], [0.33, 1.51, 36.84], [-1.49, 3.6, 35.89], [1.23, 4.12, 33.65], [0.32, 1.48, 31.38], [-1.48, 3.6, 30.72]], "largest_force_eV_per_A": 0.009}, "notes_on_the_results": {"warnings": ["In r²SCAN's narrower gaps the two crystals' bands overlap, so charge that passes between them may make the offsets too small.", "The comparison with measurements had no search of the whole zone, and took every spin–orbit shift from r²SCAN, so it doesn't test how the edges of BaMg₂Bi₂ are found here."]}, "run_times": ["structure search with the learned potential PET-MAD and D3 (233 atoms): 256 s on 16 vCPUs (AMD EPYC).", "r²SCAN+rVV10 potentials and edges of a bulk crystal in our DFT code, 2 runs (5 to 8 atoms): 4 to 7 s each on 16 vCPUs (AMD EPYC).", "HSE06 band edges of a bulk crystal in our DFT code, 2 runs (5 to 8 atoms): 9 to 12 s each on 16 vCPUs (AMD EPYC).", "r²SCAN+rVV10 relaxation of a slab in our DFT code, 3 runs (105 to 233 atoms): 56 to 1,378 s each on 16 vCPUs (AMD EPYC).", "r²SCAN+rVV10 single point of a slab in our DFT code, 3 runs (105 to 233 atoms): 53 to 1,345 s each on 16 vCPUs (Intel Xeon).", "HSE06 band edges of ScCl₃, at listed points and over the zone, in our DFT code (8 atoms): 14 s on 16 vCPUs (AMD EPYC).", "HSE06 band edges of BaMg₂Bi₂, at listed points and over the zone, in our DFT code (5 atoms): 14 s on 16 vCPUs (Intel Xeon).", "HSE06 band edges of BaMg₂Bi₂ over the zone, without and with spin–orbit coupling, each started from r²SCAN, in our DFT code (5 atoms): 392 s on 16 vCPUs (Intel Xeon)."]}